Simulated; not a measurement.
{"material": "P-4m2 InGaSb₂(100) [zincblende (110)] on P-4m2 AlInP₂(112) [zincblende (110)]", "family": "junctions of semiconductors and insulators", "design": {"substrate": "AlInP2", "film": "InGaSb2", "fit": 1}, "method": "One abrupt interface between two stoichiometric slabs in vacuum, at 0 K, with the film strained to the substrate. Indices are on the axes of each space group's standard setting. Each crystal was relaxed beforehand in r²SCAN+rVV10 in VASP. The learned potential PET-MAD ranked its faces and endings, and with D3 chose the arrangement, and but for magnetic metals and some other magnets set the film's thinning and inner displacements and each slab's far face, which DFT holds as they are. r²SCAN+rVV10 in our DFT code (PAW, 480 eV, dipole correction) relaxed up to 6 Å on each side of the interface, and the same atoms of each slab alone, for up to three pairs of endings. The values are those of the pair with the highest work of separation less the cost of its two cuts, which is the potential's less what the bare slabs gain in DFT. Band edges are those of the unstrained bulk crystals in HSE06, plus any spin–orbit shift from r²SCAN in VASP, lined up by the atoms' potentials in each slab's middle, and followed to the interface along any field there.", "check_against_measurements": {"summary": "The valence offsets were compared with published measurements on 103 pairs, whatever face was measured, and the conduction offsets on 40, many of them derived from measured gaps. They were 0.91 and 0.93 eV off (root mean square). Half of the valence offsets were within 0.38 eV, but 19 missed by over 1 eV, and the worst by 3.9 eV. Sorted afterwards, those with a face that is said to be made neutral by a partly filled plane, or with a warning of a field, did no better than predicting no change, and those with a gap of over 6 eV were about 1.2 eV off. The work and the dipole are unchecked. About a fifth of the library was added after this comparison: most of its magnets, ordered alloys and semimetals, every crystal of over 24 atoms, and those with Pr, Nd or a noble gas.", "properties": {"valence offset": {"bar": "missed, with a mean error in a change of 0.92 eV, against a bar of 0.35 and 1.76 for predicting no change", "least_change_taken_as_resolved": "0.95 eV"}, "conduction offset": {"bar": "missed, with a mean error in a change of 0.70 eV, against a bar of 0.35 and 1.42 for predicting no change", "least_change_taken_as_resolved": "0.95 eV"}}}, "warnings": ["Under this face, InGaSb₂'s ordered cell has planes with unlike shares of In and Ga, where a random alloy's are alike. So its bare levels and the values belong to this ordering and ending, and needn't be the alloy's.", "AlInP₂ is a small ordered cell, which stands for a crystal whose mixed atoms are usually disordered. Its gap and band edges may differ from a random one's by a few tenths of an eV.", "InGaSb₂ is a small ordered cell, which stands for a crystal whose mixed atoms are usually disordered. Its gap and band edges may differ from a random one's by a few tenths of an eV.", "Nothing tests how far the two crystals would react in time, or whether this interface could be grown. Other faces, endings or oxygen contents can give very different values."], "caution": "Some of these results are doubtful; see the notes after them.", "substrate": {"formula": "AlInP2", "space_group": "P-4m2", "lattice_lengths_A": [4.0, 4.0, 5.688], "face": "(112)", "cells_in_the_ending": 1, "outer_planes_before_relaxing": "AlInP₂, AlInP₂ at 2.1 Å", "on_the_relaxed_bare_face": "each element's outermost atom lies at a depth of 0.0 Å for P, 0.7 Å for In and 0.7 Å for Al", "hse06_gap_eV": 2.19, "r2scan_rvv10_gap_without_spin_orbit_coupling_eV": 1.84, "spin_orbit_coupling_included": true, "bare_ionisation_energy_eV": 5.84, "bare_electron_affinity_eV": 3.65}, "film": {"formula": "InGaSb2", "space_group": "P-4m2", "lattice_lengths_A": [4.445, 4.445, 6.388], "face": "(100)", "cells_in_the_ending": 1, "outer_planes_before_relaxing": "GaSb, InSb at 2.2 Å", "on_the_relaxed_bare_face": "each element's outermost atom lies at a depth of 0.0 Å for Sb, 0.8 Å for Ga and 2.3 Å for In", "note": "The lattice lengths are the unstrained crystal's, and the bare levels the strained film's.", "hse06_gap_eV": 0.11, "r2scan_rvv10_gap_without_spin_orbit_coupling_eV": 0.06, "spin_orbit_coupling_included": true, "bare_ionisation_energy_eV": 4.66, "bare_electron_affinity_eV": 4.55}, "fit": "3 cells of InGaSb₂(100) on 2 of AlInP₂(112), with [011] along [11-1], in 90.7 Å² and 132 atoms; the film is strained by +4.0% and +2.4% in the plane and −1.7% along its normal", "values": {"valence_offset_eV": 0.73, "conduction_offset_eV": -1.35, "work_of_separation_J_per_m2": 0.83, "shortest_distance_across_A": 2.3, "interface_dipole_eV": -0.45, "alignment": "straddling (type I), with the lower conduction edge in InGaSb₂ and the higher valence edge in InGaSb₂"}, "standard_errors": {}, "definitions": {"valence_offset_eV": "The film's valence edge less the substrate's.", "conduction_offset_eV": "The film's conduction edge less the substrate's.", "work_of_separation_J_per_m2": "The energy to part the interface into two relaxed slabs, with the film still strained.", "shortest_distance_across_A": "The shortest distance between an atom of the substrate and one of the film.", "interface_dipole_eV": "How far joining raises the film's levels against the substrate's, from where a common vacuum level puts them."}, "search": ["the learned potential PET-MAD, with D3's dispersion, relaxed 64 placings of 2 pairs of endings, and has a work of separation of 0.82 J/m² for this one", "AlInP₂ ends, before relaxing and in one cell of its face, in AlInP₂, AlInP₂ at 2.1 Å", "InGaSb₂ ends, before relaxing and in one cell of its face, in GaSb, InSb at 2.2 Å", "AlInP₂'s indices are on its ordered cell's axes, and its (112) is the (110) face of its parent zincblende", "InGaSb₂'s indices are on its ordered cell's axes, and its (100) is the (110) face of its parent zincblende"], "other_endings": ["in the same DFT with InGaSb₂ ending in InSb, GaSb at 2.2 Å, which ranks 0.08 J/m² behind: valence offset +1.07 eV, conduction offset −1.00 eV, dipole −0.22 eV and work of separation 0.75 J/m², with a bare ionisation energy of 4.54 eV for InGaSb₂ and Sb–P nearest across (its joined cell's furthest atom, of Al, moved 0.80 Å)"], "bonding": "shortest distance across 2.30 Å (Ga–P, the film's atom first); contacts within 1.17 times their covalent radii and 0.7 Å of both atoms' shortest: Ga–P 2.2 per nm² at 2.30–2.39 Å, Ga–Al 1.1 per nm² at 2.53 Å, Sb–P 1.1 per nm² at 2.54 Å, Sb–Al 1.1 per nm² at 2.67 Å, Sb–In 2.2 per nm² at 2.81–2.95 Å", "structure": {"cell_A": [[0.0, 8.022, 0.0], [-11.313, 0.0, 0.0], [0.0, 0.0, 51.84]], "symbols": "P In Al P P In Al P P In Al P P In Al P P In Al P P In Al P P In Al P P In Al P P In Al P P In Al P P In Al P P In Al P P In Al P P In Al P P In Al P P In Al P P In Al P P In Al P In Sb Ga Sb In Sb Ga Sb In Sb Ga Sb In Sb Ga Sb In Sb Ga Sb In Sb Ga Sb In Sb Ga Sb In Sb Ga Sb In Sb Ga Sb In Sb Ga Sb In Sb Ga Sb In Sb Ga Sb In Sb Ga Sb In Sb Ga Sb In Sb Ga Sb", "substrate_atoms": 72, "positions_from_the_learned_potential_A": [[-1.48, 5.84, 6.81], [-6.05, 7.99, 7.49], [-0.42, 3.91, 7.54], [-1.68, 2.04, 6.98], [-4.26, 3.85, 9.01], [-2.83, 5.94, 8.99], [-2.84, 1.95, 9.04], [-4.23, 0.02, 9.21], [-1.43, 1.86, 10.99], [-5.68, 3.96, 11.13], [-5.67, 7.96, 11.12], [-1.46, 6.05, 11.16], [-4.24, 7.88, 13.01], [-2.83, 1.95, 13.1], [-2.83, 5.96, 13.1], [-4.24, 4.05, 13.19], [-1.41, 5.88, 15.02], [-5.66, 7.98, 15.11], [-5.66, 3.97, 15.11], [-1.41, 2.05, 15.2], [-4.24, 3.89, 17.02], [-2.83, 5.98, 17.11], [-2.83, 1.97, 17.11], [-4.24, 0.06, 17.2], [-1.52, 1.86, 19.08], [-5.64, 4.0, 19.13], [-5.63, 7.99, 19.12], [-1.39, 6.06, 19.22], [-4.23, 7.84, 21.07], [-2.97, 2.0, 21.22], [-2.75, 5.99, 21.17], [-4.27, 4.16, 21.26], [-1.33, 5.92, 23.13], [-5.82, 7.58, 23.03], [-5.85, 4.26, 23.06], [-1.27, 2.16, 23.09], [-7.13, 5.84, 6.81], [-0.39, 7.99, 7.49], [-6.08, 3.91, 7.54], [-7.33, 2.04, 6.98], [-9.92, 3.85, 9.01], [-8.49, 5.94, 8.99], [-8.5, 1.95, 9.04], [-9.89, 0.02, 9.21], [-7.09, 1.86, 10.99], [-0.03, 3.96, 11.13], [-0.02, 7.96, 11.12], [-7.11, 6.05, 11.16], [-9.9, 7.88, 13.01], [-8.48, 1.95, 13.1], [-8.48, 5.96, 13.1], [-9.9, 4.05, 13.19], [-7.07, 5.88, 15.02], [-0.0, 7.98, 15.11], [-0.0, 3.97, 15.11], [-7.07, 2.05, 15.2], [-9.9, 3.89, 17.02], [-8.48, 5.98, 17.11], [-8.48, 1.97, 17.11], [-9.9, 0.06, 17.2], [-7.04, 1.88, 19.05], [-0.05, 3.91, 19.08], [-0.04, 8.02, 19.09], [-7.04, 6.1, 19.16], [-9.91, 7.93, 20.96], [-8.4, 1.93, 21.2], [-8.53, 6.0, 20.99], [-9.82, 4.03, 21.05], [-7.62, 5.82, 23.07], [-11.19, 8.01, 23.13], [-11.12, 4.05, 22.99], [-6.71, 2.02, 23.19], [-6.8, 4.02, 44.29], [-5.73, 1.53, 45.03], [-6.51, 0.41, 42.73], [-5.47, 5.9, 42.69], [-6.54, 4.39, 40.51], [-5.63, 1.67, 40.51], [-6.54, 0.38, 38.32], [-5.51, 5.86, 38.32], [-6.54, 4.39, 36.14], [-5.63, 1.67, 36.14], [-6.54, 0.38, 33.95], [-5.51, 5.86, 33.95], [-6.54, 4.39, 31.77], [-5.63, 1.67, 31.77], [-6.56, 0.41, 29.6], [-5.48, 5.91, 29.61], [-6.4, 4.6, 27.31], [-5.77, 1.77, 27.4], [-7.3, 1.33, 25.3], [-4.95, 5.7, 25.1], [-10.57, 6.7, 44.29], [-9.5, 4.2, 45.03], [-10.28, 3.08, 42.73], [-9.24, 0.55, 42.69], [-10.31, 7.06, 40.51], [-9.4, 4.34, 40.51], [-10.31, 3.06, 38.32], [-9.28, 0.51, 38.32], [-10.31, 7.06, 36.14], [-9.4, 4.34, 36.14], [-10.31, 3.06, 33.95], [-9.28, 0.51, 33.95], [-10.31, 7.06, 31.77], [-9.4, 4.34, 31.77], [-10.3, 3.1, 29.56], [-9.26, 0.58, 29.66], [-10.32, 7.04, 27.61], [-9.27, 4.42, 27.44], [-10.25, 3.34, 25.23], [-9.74, 0.67, 25.44], [-3.02, 1.35, 44.29], [-1.96, 6.87, 45.03], [-2.74, 5.76, 42.73], [-1.7, 3.23, 42.69], [-2.77, 1.71, 40.51], [-1.86, 7.01, 40.51], [-2.77, 5.73, 38.32], [-1.73, 3.18, 38.32], [-2.77, 1.71, 36.14], [-1.86, 7.01, 36.14], [-2.77, 5.73, 33.95], [-1.73, 3.18, 33.95], [-2.77, 1.71, 31.77], [-1.86, 7.01, 31.77], [-2.77, 5.65, 29.62], [-1.77, 3.09, 29.49], [-2.93, 1.39, 27.42], [-1.8, 6.82, 27.43], [-2.39, 5.42, 25.21], [-1.61, 2.92, 25.5]], "relaxed_positions_A": [[-1.48, 5.84, 6.81], [-6.05, 7.99, 7.49], [-0.42, 3.91, 7.54], [-1.68, 2.04, 6.98], [-4.26, 3.85, 9.01], [-2.83, 5.94, 8.99], [-2.84, 1.95, 9.04], [-4.23, 0.02, 9.21], [-1.43, 1.86, 10.99], [-5.68, 3.96, 11.13], [-5.67, 7.96, 11.12], [-1.46, 6.05, 11.16], [-4.24, 7.88, 13.01], [-2.83, 1.95, 13.1], [-2.83, 5.96, 13.1], [-4.24, 4.05, 13.19], [-1.41, 5.88, 15.02], [-5.66, 7.98, 15.11], [-5.66, 3.97, 15.11], [-1.41, 2.05, 15.2], [-4.24, 3.89, 17.02], [-2.83, 5.98, 17.11], [-2.83, 1.97, 17.11], [-4.24, 0.06, 17.2], [-1.53, 1.86, 19.09], [-5.64, 3.99, 19.13], [-5.63, 7.99, 19.12], [-1.39, 6.06, 19.22], [-4.24, 7.84, 21.09], [-2.98, 2.01, 21.23], [-2.75, 5.99, 21.18], [-4.26, 4.17, 21.26], [-1.32, 5.91, 23.16], [-5.86, 7.58, 23.03], [-5.86, 4.3, 23.04], [-1.28, 2.16, 23.11], [-7.13, 5.84, 6.81], [-0.39, 7.99, 7.49], [-6.08, 3.91, 7.54], [-7.33, 2.04, 6.98], [-9.92, 3.85, 9.01], [-8.49, 5.94, 8.99], [-8.5, 1.95, 9.04], [-9.89, 0.02, 9.21], [-7.09, 1.86, 10.99], [-0.03, 3.96, 11.13], [-0.02, 7.96, 11.12], [-7.11, 6.05, 11.16], [-9.9, 7.88, 13.01], [-8.48, 1.95, 13.1], [-8.48, 5.96, 13.1], [-9.9, 4.05, 13.19], [-7.07, 5.88, 15.02], [0.0, 7.98, 15.11], [0.0, 3.97, 15.11], [-7.07, 2.05, 15.2], [-9.9, 3.89, 17.02], [-8.48, 5.98, 17.11], [-8.48, 1.97, 17.11], [-9.9, 0.06, 17.2], [-7.05, 1.88, 19.06], [-0.06, 3.91, 19.07], [-0.04, 8.03, 19.1], [-7.04, 6.1, 19.16], [-9.92, 7.94, 20.97], [-8.4, 1.94, 21.22], [-8.54, 6.0, 20.99], [-9.83, 4.03, 21.04], [-7.66, 5.82, 23.09], [-11.21, 8.01, 23.12], [-11.1, 4.05, 22.99], [-6.71, 2.05, 23.21], [-6.78, 4.03, 44.31], [-5.72, 1.53, 45.04], [-6.5, 0.41, 42.75], [-5.46, 5.91, 42.7], [-6.53, 4.39, 40.52], [-5.62, 1.67, 40.52], [-6.52, 0.39, 38.34], [-5.49, 5.86, 38.34], [-6.53, 4.39, 36.15], [-5.62, 1.67, 36.15], [-6.52, 0.39, 33.97], [-5.49, 5.86, 33.97], [-6.53, 4.39, 31.78], [-5.62, 1.67, 31.78], [-6.56, 0.42, 29.62], [-5.48, 5.92, 29.63], [-6.39, 4.6, 27.32], [-5.74, 1.77, 27.44], [-7.25, 1.29, 25.31], [-4.94, 5.72, 25.11], [-10.55, 6.7, 44.31], [-9.49, 4.2, 45.04], [-10.27, 3.09, 42.75], [-9.23, 0.56, 42.7], [-10.3, 7.06, 40.52], [-9.39, 4.35, 40.52], [-10.29, 3.06, 38.34], [-9.26, 0.51, 38.34], [-10.3, 7.06, 36.15], [-9.39, 4.35, 36.15], [-10.29, 3.06, 33.97], [-9.26, 0.51, 33.97], [-10.3, 7.06, 31.78], [-9.39, 4.35, 31.78], [-10.28, 3.11, 29.57], [-9.25, 0.58, 29.68], [-10.3, 7.06, 27.61], [-9.26, 4.43, 27.45], [-10.23, 3.32, 25.25], [-9.71, 0.64, 25.41], [-3.01, 1.36, 44.31], [-1.95, 6.88, 45.04], [-2.73, 5.76, 42.75], [-1.69, 3.23, 42.7], [-2.76, 1.72, 40.52], [-1.85, 7.02, 40.52], [-2.75, 5.74, 38.34], [-1.72, 3.19, 38.34], [-2.76, 1.72, 36.15], [-1.85, 7.02, 36.15], [-2.75, 5.74, 33.97], [-1.72, 3.19, 33.97], [-2.76, 1.72, 31.78], [-1.85, 7.02, 31.78], [-2.75, 5.66, 29.63], [-1.76, 3.09, 29.5], [-2.91, 1.39, 27.43], [-1.78, 6.82, 27.46], [-2.38, 5.42, 25.24], [-1.6, 2.91, 25.51]], "largest_force_eV_per_A": 0.02}, "notes_on_the_results": {"warnings": ["r²SCAN inverts InGaSb₂'s bands, at least with spin–orbit coupling, so its shifts are those of its p and s levels at Γ, which were told apart once beforehand. Its edges are less sure for that."]}, "run_times": ["structure search with the learned potential PET-MAD and D3 (132 atoms): 289 s on 16 vCPUs (AMD EPYC).", "r²SCAN+rVV10 potentials and edges of a bulk crystal in our DFT code, 2 runs (4 atoms): 4 to 5 s each on 16 vCPUs (AMD EPYC).", "HSE06 band edges of a bulk crystal in our DFT code, 2 runs (4 atoms): 6 to 7 s each on 16 vCPUs (AMD EPYC).", "r²SCAN+rVV10 relaxation of a slab in our DFT code, 5 runs (60 to 132 atoms): 43 to 229 s each on 16 vCPUs (AMD EPYC, Intel Xeon).", "r²SCAN+rVV10 single point of a slab in our DFT code, 5 runs (60 to 132 atoms): 36 to 195 s each on 16 vCPUs (AMD EPYC)."]}